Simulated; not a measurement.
{"property": "segregation of a dopant, solute or vacancy to a planar fault", "host": "GaN", "host_structure": "wurtzite", "fault": "inversion domain boundary of the type IDB* on (1 0 -1 0)", "guest": "Se on a site of N, at a charge of +1", "series": ["Guests on sites of N at the inversion domain boundary of the type IDB* on (1 0 -1 0) in wurtzite GaN"], "definition": "A segregation energy is that of the cell with the guest at a site, less that with it at the reference, 7.4 Å from the fault's middle. A negative one means that the fault binds the guest. The two elements change places across the boundary, and one side is shifted by c/2, so that as built no like atoms bond. The cell has a uniform background of opposite charge, and no free carriers. The record is for this charge alone, which needn't be the stable one.", "method": "r²SCAN, with plane waves and PAW, in a fixed periodic cell of 288 sites, in which the faults lie 17 Å apart and the guest 9.6 Å from its images. The learned potential PET-MAD, which knows no charge, relaxed 24 starts, with the guest or its neighbours pushed off each site. r²SCAN relaxed every atom, from each ideal site, shaken and without symmetry. The plane waves faded out smoothly about a cutoff of 510 eV, with Gaussian smearing of 0.01 eV, and energies are taken to zero width. The k-mesh was 2×2×1, shifted off Γ. The DFT code's search for lower electronic states ran on each final structure, and included magnetic ones. HSE06 and PBEsol repeated the main sites as single points on r²SCAN's structures, at 480 and 480 eV. The structures were scaled by 1.000 for PBEsol, which brings the pure host to that functional's own volume. There is no spin–orbit coupling, and no vibration or temperature. Neighbours are listed out to 2.37 Å, or to 1.22 times the nearest one's distance if that is more.", "known_errors": "No segregation energy has been checked against a measurement. Wider or longer cells moved ten guests' energies by 0.003 eV (3%) on average, and at most by 0.019. A search with about three times the starts, and harder shakes, changed one of 32 cases drawn at random by over 0.01 eV: an interstitial H, by 0.08. None of those guests had a lone pair.", "segregation_energy_on_the_site_nearest_the_fault's_middle_eV": {"r2SCAN": 0.066, "HSE06": 0.089, "PBEsol": 0.049}, "agreement": "The methods agree on the sign. They span 0.04, or 59% of their mean size.", "lowest_site_near_the_fault": {"height_ang": -3.7, "segregation_energy_eV": {"r2SCAN": -0.08, "HSE06": -0.081, "PBEsol": -0.075}}, "sites": [{"height_ang": -0.97, "segregation_energy_eV": {"r2SCAN": 0.066, "HSE06": 0.089, "PBEsol": 0.049}, "r2SCAN": {"without_the_guest": {"neighbours_ang": "2 Ga at 1.925, 1 Ga at 1.948, 1 Ga at 1.982", "bader_charge_e": -1.68}, "neighbours_ang": "2 Ga at 2.293, 1 Ga at 2.321, 1 Ga at 2.406", "move_off_the_site_ang": 0.14, "bader_charge_e": -0.96, "gap_on_a_mesh_that_misses_the_band_edges_eV": 2.99}}, {"height_ang": -1.87, "segregation_energy_eV": {"r2SCAN": 0.22, "HSE06": 0.228, "PBEsol": 0.215}, "r2SCAN": {"without_the_guest": {"neighbours_ang": "2 Ga at 1.928, 1 Ga at 1.945, 1 Ga at 1.953", "bader_charge_e": -1.67}, "neighbours_ang": "2 Ga at 2.292, 1 Ga at 2.327, 1 Ga at 2.339", "move_off_the_site_ang": 0.06, "bader_charge_e": -0.92, "gap_on_a_mesh_that_misses_the_band_edges_eV": 3.0}}, {"height_ang": -3.7, "segregation_energy_eV": {"r2SCAN": -0.08, "HSE06": -0.081, "PBEsol": -0.075}, "r2SCAN": {"without_the_guest": {"neighbours_ang": "2 Ga at 1.944, 1 Ga at 1.950, 1 Ga at 1.955", "bader_charge_e": -1.67}, "neighbours_ang": "2 Ga at 2.312, 1 Ga at 2.334, 1 Ga at 2.346", "move_off_the_site_ang": 0.05, "bader_charge_e": -0.93, "gap_on_a_mesh_that_misses_the_band_edges_eV": 3.0}}, {"height_ang": -4.62, "segregation_energy_eV": {"r2SCAN": 0.018}, "r2SCAN": {"without_the_guest": {"neighbours_ang": "3 Ga at 1.945, 1 Ga at 1.955", "bader_charge_e": -1.67}, "neighbours_ang": "2 Ga at 2.311, 1 Ga at 2.327, 1 Ga at 2.335", "move_off_the_site_ang": 0.04, "bader_charge_e": -0.93, "gap_on_a_mesh_that_misses_the_band_edges_eV": 3.0}}, {"height_ang": -6.46, "segregation_energy_eV": {"r2SCAN": -0.011}, "r2SCAN": {"without_the_guest": {"neighbours_ang": "3 Ga at 1.946, 1 Ga at 1.953", "bader_charge_e": -1.67}, "neighbours_ang": "2 Ga at 2.312, 1 Ga at 2.327, 1 Ga at 2.335", "move_off_the_site_ang": 0.04, "bader_charge_e": -0.93, "gap_on_a_mesh_that_misses_the_band_edges_eV": 3.01}}, {"height_ang": -7.37, "role": "the reference", "stands_at_eV": 0.0, "r2SCAN": {"without_the_guest": {"neighbours_ang": "3 Ga at 1.945, 1 Ga at 1.954", "bader_charge_e": -1.67}, "neighbours_ang": "2 Ga at 2.312, 1 Ga at 2.325, 1 Ga at 2.335", "move_off_the_site_ang": 0.04, "bader_charge_e": -0.93, "gap_on_a_mesh_that_misses_the_band_edges_eV": 3.02}}], "clean_fault_r2SCAN": {"energy_mJ_per_m2": 323, "expansion_along_the_normal_ang": 0.044, "volume_for_each_site_ang3": 11.41}, "perfect_crystal_r2SCAN": {"space_group": "P6_3mc (186)", "unstrained_cell_to_which_the_indices_refer": {"a_ang": 3.184, "b_ang": 3.184, "c_ang": 5.184, "alpha": 90.0, "beta": 90.0, "gamma": 120.0}, "bulk_modulus_at_fixed_shape_and_sites_GPa": 197, "unstrained_gap_eV": 2.37}, "structures_r2SCAN": {"about": "The atoms are those nearest the guest, in Å from it, with z along the fault's normal.", "cell_ang": [[9.551, 0.0, 0.0], [0.0, 10.369, 0.0], [0.0, 0.0, 33.174]], "at_a_height_of_-0.97_ang": ["Se 0.000 0.000 0.000", "Ga -1.889 -0.644 -1.128", "Ga 1.889 -0.644 -1.128", "Ga 0.000 0.346 2.295", "Ga 0.000 2.406 0.033", "N 0.000 2.274 1.976", "Ga 0.000 -3.069 -0.077", "N 1.636 -2.538 -0.999", "N -1.636 -2.538 -0.999", "N 3.224 0.133 -0.037", "N -3.224 0.133 -0.037", "N -1.629 0.118 -2.852", "N 1.628 0.118 -2.853", "N -1.605 2.771 -0.940", "N 1.605 2.771 -0.940", "N -1.628 -0.405 2.893", "N 1.628 -0.405 2.893", "N 0.000 -2.980 1.876"], "at_the_reference": ["Se 0.000 0.000 0.000", "Ga 1.860 -0.796 1.119", "Ga -1.860 -0.796 1.119", "Ga 0.000 -0.799 -2.184", "Ga 0.000 2.335 0.017", "N 3.222 -0.031 0.018", "N -3.222 -0.031 0.018", "N 0.000 2.633 -1.872", "Ga 0.000 -3.242 0.016", "N 1.630 2.636 0.968", "N -1.630 2.636 0.968", "N 1.626 -0.035 -2.825", "N -1.626 -0.035 -2.825", "N 0.000 -2.692 -1.872", "N 1.629 -0.031 2.851", "N -1.629 -0.031 2.851", "N 1.626 -2.692 0.969", "N -1.626 -2.692 0.969"]}, "run_times": ["r²SCAN relaxation of the perfect crystal, in the DFT code (4 atoms): 12 s on 8 vCPUs (AMD EPYC).", "a search of a boundary's structures on the learned potential PET-MAD (48 atoms): 48 s on 16 vCPUs (AMD EPYC).", "r²SCAN relaxation of a fault, with single points of it and of the perfect crystal, in the DFT code (48 atoms): 442 s on 16 vCPUs (AMD EPYC).", "a search of a guest's sites and forms on the learned potential PET-MAD (288 atoms): 285 s on 16 vCPUs (Intel Xeon).", "r²SCAN runs of the wide cell without a guest, in the DFT code, 2 runs (288 atoms): 43 to 311 s each on 16 vCPUs (AMD EPYC, Intel Xeon).", "r²SCAN relaxation and single point of a guest at one site, in the DFT code, 6 runs (288 atoms): 598 to 1,188 s each on 16 vCPUs (AMD EPYC, Intel Xeon).", "HSE06 single points on r²SCAN's structures, in the DFT code (288 atoms): 6,431 s on 32 vCPUs (AMD EPYC).", "PBEsol search for the perfect crystal's volume, in the DFT code (4 atoms): 4 s on 8 vCPUs (AMD EPYC).", "PBEsol single points on r²SCAN's structures, in the DFT code, 4 runs (288 atoms): 311 to 545 s each on 16 vCPUs (Intel Xeon 6975P-C)."]}